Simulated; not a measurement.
{"material": "Pmc2₁ ScAlN₂(110) [wurtzite (10-10)] on Pm-3m PbTiO₃(110)", "family": "junctions of semiconductors and insulators", "design": {"substrate": "PbTiO3 Pm-3m", "film": "ScAlN2", "fit": 1}, "method": "One abrupt interface between two stoichiometric slabs in vacuum, at 0 K, with the film strained to the substrate. Indices are on the axes of each space group's standard setting. Each crystal was relaxed beforehand in r²SCAN+rVV10 in VASP. The learned potential PET-MAD ranked its faces and endings, and with D3 chose the arrangement, and but for magnetic metals and some other magnets set the film's thinning and inner displacements and each slab's far face, which DFT holds as they are. r²SCAN+rVV10 in our DFT code (PAW, 480 eV, dipole correction) relaxed up to 6 Å on each side of the interface, and the same atoms of each slab alone, for up to three pairs of endings. The values are those of the pair with the highest work of separation less the cost of its two cuts, which is the potential's less what the bare slabs gain in DFT. Band edges are those of the unstrained bulk crystals in HSE06, plus any spin–orbit shift from r²SCAN in VASP, lined up by the atoms' potentials in each slab's middle, and followed to the interface along any field there.", "check_against_measurements": {"summary": "The valence offsets were compared with published measurements on 103 pairs, whatever face was measured, and the conduction offsets on 40, many of them derived from measured gaps. They were 0.91 and 0.93 eV off (root mean square). Half of the valence offsets were within 0.38 eV, but 19 missed by over 1 eV, and the worst by 3.9 eV. Sorted afterwards, those with a face that is said to be made neutral by a partly filled plane, or with a warning of a field, did no better than predicting no change, and those with a gap of over 6 eV were about 1.2 eV off. The work and the dipole are unchecked. About a fifth of the library was added after this comparison: most of its magnets, ordered alloys and semimetals, every crystal of over 24 atoms, and those with Pr, Nd or a noble gas.", "properties": {"valence offset": {"bar": "missed, with a mean error in a change of 0.92 eV, against a bar of 0.35 and 1.76 for predicting no change", "least_change_taken_as_resolved": "0.95 eV"}, "conduction offset": {"bar": "missed, with a mean error in a change of 0.70 eV, against a bar of 0.35 and 1.42 for predicting no change", "least_change_taken_as_resolved": "0.95 eV"}}}, "warnings": ["ScAlN₂ is a small ordered cell, which stands for a crystal whose mixed atoms are usually disordered. Its gap and band edges may differ from a random one's by a few tenths of an eV.", "Nothing tests how far the two crystals would react in time, or whether this interface could be grown. Other faces, endings or oxygen contents can give very different values."], "caution": "Some of these results are doubtful; see the notes after them.", "substrate": {"formula": "PbTiO3", "space_group": "Pm-3m", "lattice_lengths_A": [3.93, 3.93, 3.93], "face": "(110)", "cells_in_the_ending": 1, "outer_planes_before_relaxing": "O, PbTiO at 1.4 Å, O₂ at 2.8 Å (the cut goes through a plane of O₂, and leaves it partly filled, with O)", "on_the_relaxed_bare_face": "each element's outermost atom lies at a depth of 0.0 Å for Pb, 0.9 Å for O and 1.8 Å for Ti", "hse06_gap_eV": 2.71, "r2scan_rvv10_gap_without_spin_orbit_coupling_eV": 1.91, "spin_orbit_coupling_included": true, "bare_ionisation_energy_eV": 5.93, "bare_electron_affinity_eV": 3.22}, "film": {"formula": "ScAlN2", "space_group": "Pmc2_1", "lattice_lengths_A": [3.322, 5.916, 4.934], "face": "(110)", "cells_in_the_ending": 1, "outer_planes_before_relaxing": "ScAlN₂, ScAlN₂ at 1.0 Å, ScAlN₂ at 3.0 Å", "on_the_relaxed_bare_face": "each element's outermost atom lies at a depth of 0.0 Å for Sc, 0.1 Å for N and 0.5 Å for Al", "note": "The lattice lengths are the unstrained crystal's, and the bare levels the strained film's.", "hse06_gap_eV": 4.21, "r2scan_rvv10_gap_without_spin_orbit_coupling_eV": 3.37, "spin_orbit_coupling_included": false, "bare_ionisation_energy_eV": 5.23, "bare_electron_affinity_eV": 1.02}, "fit": "2 cells of ScAlN₂(110) on 3 of PbTiO₃(110), with [1-10] along [1-11], in 65.5 Å² and 217 atoms; the film is strained by +0.3% and −2.5% in the plane and +1.1% along its normal", "values": {"valence_offset_eV": 0.82, "conduction_offset_eV": 2.32, "work_of_separation_J_per_m2": 1.78, "shortest_distance_across_A": 1.79, "interface_dipole_eV": 0.12, "alignment": "staggered (type II), with the lower conduction edge in PbTiO₃ and the higher valence edge in ScAlN₂"}, "standard_errors": {}, "definitions": {"valence_offset_eV": "The film's valence edge less the substrate's.", "conduction_offset_eV": "The film's conduction edge less the substrate's.", "work_of_separation_J_per_m2": "The energy to part the interface into two relaxed slabs, with the film still strained.", "shortest_distance_across_A": "The shortest distance between an atom of the substrate and one of the film.", "interface_dipole_eV": "How far joining raises the film's levels against the substrate's, from where a common vacuum level puts them."}, "search": ["the learned potential PET-MAD, with D3's dispersion, relaxed 32 placings, and has a work of separation of 1.85 J/m² for this one", "PbTiO₃ ends, before relaxing and in one cell of its face, in O, PbTiO at 1.4 Å, O₂ at 2.8 Å (the cut goes through a plane of O₂, and leaves it partly filled, with O)", "ScAlN₂ ends, before relaxing and in one cell of its face, in ScAlN₂, ScAlN₂ at 1.0 Å, ScAlN₂ at 3.0 Å", "ScAlN₂'s indices are on its ordered cell's axes, and its (110) is the (10-10) face of its parent wurtzite"], "other_endings": [], "bonding": "shortest distance across 1.79 Å (Al–O, the film's atom first); contacts within 1.17 times their covalent radii and 0.7 Å of both atoms' shortest: Al–O 3.1 per nm² at 1.79–1.83 Å, Sc–O 3.1 per nm² at 2.19–2.22 Å, N–Pb 3.1 per nm² at 2.26–2.32 Å, Al–Pb 1.5 per nm² at 2.84 Å", "structure": {"cell_A": [[3.93, 5.557, 0.0], [-7.859, 5.557, 0.0], [0.0, 0.0, 53.76]], "symbols": "O Pb Ti O O O Pb Ti O O O Pb Ti O O O Pb Ti O O O Pb Ti O O O Pb Ti O O O Pb Ti O O O Pb Ti O O O Pb Ti O O O Pb Ti O O O Pb Ti O O O Pb Ti O O O Pb Ti O O O Pb Ti O O O Pb Ti O O O Pb Ti O O O Pb Ti O O O Pb Ti O O O Pb Ti O O O Pb Ti O O O Pb Ti O O N Sc Al N N Al Sc N N Sc Al N N Al Sc N N Sc Al N N Al Sc N N Sc Al N N Al Sc N N Sc Al N N Al Sc N N Sc Al N N Al Sc N N Sc Al N N Al Sc N N Sc Al N N Al Sc N N Sc Al N N Al Sc N N Sc Al N N Al Sc N N Sc Al N N Al Sc N N Sc Al N N Al Sc N N Sc Al N N Al Sc N N Sc Al N N Al Sc N", "substrate_atoms": 105, "positions_from_the_learned_potential_A": [[-1.95, 9.39, 7.05], [-3.91, 4.95, 7.51], [-1.95, 8.39, 8.69], [-3.92, 8.41, 8.51], [-1.96, 6.78, 9.66], [-1.97, 9.64, 9.96], [-3.88, 8.59, 11.38], [-1.88, 5.71, 11.16], [-3.94, 5.51, 11.3], [-5.89, 4.17, 12.62], [-1.96, 6.95, 12.62], [-3.93, 5.56, 14.01], [-1.96, 8.34, 14.01], [-3.93, 8.34, 14.01], [-1.96, 6.95, 15.4], [-1.96, 9.73, 15.4], [-3.93, 8.34, 16.79], [-1.96, 5.56, 16.79], [-3.93, 5.56, 16.79], [-1.96, 9.73, 18.18], [-1.96, 6.95, 18.18], [-3.93, 5.56, 19.57], [-1.96, 8.34, 19.57], [-3.93, 8.34, 19.57], [-1.94, 6.96, 20.99], [-2.04, 9.72, 20.96], [-3.88, 8.6, 22.21], [-1.93, 5.79, 22.54], [-3.93, 5.6, 22.23], [-5.67, 4.09, 23.64], [-1.84, 6.94, 23.86], [-3.94, 5.75, 25.98], [-1.88, 8.67, 25.11], [-3.8, 8.24, 25.01], [-6.3, 4.49, 26.24], [1.98, 3.83, 7.05], [-3.91, 10.51, 7.51], [1.98, 2.84, 8.69], [0.01, 2.86, 8.51], [-5.89, 6.78, 9.66], [1.96, 4.08, 9.96], [0.04, 3.03, 11.38], [-5.81, 5.71, 11.16], [-3.94, 11.07, 11.3], [1.96, 4.17, 12.62], [-5.89, 6.95, 12.62], [0.0, 0.0, 14.01], [-5.89, 8.34, 14.01], [0.0, 2.78, 14.01], [-5.89, 6.95, 15.4], [1.96, 4.17, 15.4], [0.0, 2.78, 16.79], [-5.89, 5.56, 16.79], [0.0, 0.0, 16.79], [1.96, 4.17, 18.18], [-5.89, 6.95, 18.18], [0.0, 0.0, 19.57], [-5.89, 8.34, 19.57], [0.0, 2.78, 19.57], [-5.95, 6.89, 20.93], [1.97, 4.06, 21.04], [-0.01, 3.02, 22.25], [-5.76, 5.61, 22.27], [-3.98, 11.02, 22.51], [1.94, 4.14, 23.87], [-5.96, 6.81, 23.76], [-0.06, 0.3, 24.97], [-5.62, 8.17, 24.87], [-0.2, 2.7, 25.08], [-5.8, 7.34, 26.51], [-1.95, 3.83, 7.05], [0.02, 4.95, 7.51], [-1.95, 2.84, 8.69], [-3.92, 2.86, 8.51], [1.97, 6.78, 9.66], [-1.97, 4.08, 9.96], [-3.88, 3.03, 11.38], [2.05, 5.71, 11.16], [-0.01, 5.51, 11.3], [-1.96, 4.17, 12.62], [1.96, 6.95, 12.62], [0.0, 5.56, 14.01], [-1.96, 2.78, 14.01], [-0.0, 8.34, 14.01], [-1.96, 1.39, 15.4], [-1.96, 4.17, 15.4], [-0.0, 8.34, 16.79], [1.96, 5.56, 16.79], [0.0, 5.56, 16.79], [-1.96, 4.17, 18.18], [1.96, 6.95, 18.18], [0.0, 5.56, 19.57], [-1.96, 2.78, 19.57], [-0.0, 8.34, 19.57], [1.94, 6.86, 20.98], [-1.98, 4.05, 20.99], [-3.81, 2.92, 22.23], [1.9, 5.68, 22.47], [-0.04, 5.41, 22.31], [-2.21, 4.17, 23.74], [1.77, 6.96, 23.82], [0.45, 4.74, 26.34], [-2.05, 3.01, 25.06], [-0.07, 8.23, 25.78], [-1.87, 4.19, 26.55], [-0.29, 6.38, 46.58], [1.32, 5.17, 46.71], [-0.82, 2.45, 46.22], [-2.3, 3.37, 46.58], [2.72, 6.3, 45.75], [-3.62, 10.72, 45.73], [-1.64, 5.07, 45.69], [0.52, 3.56, 45.58], [0.58, 7.77, 43.76], [2.3, 6.45, 43.71], [0.21, 3.73, 43.65], [-1.39, 4.72, 43.65], [-0.27, 2.12, 42.83], [-6.63, 6.52, 42.77], [-0.69, 6.39, 42.71], [1.43, 4.84, 42.66], [-2.44, 3.55, 40.85], [-0.68, 2.25, 40.82], [1.15, 5.03, 40.77], [-0.44, 6.04, 40.71], [0.68, 3.46, 39.89], [-5.7, 7.85, 39.84], [0.24, 7.72, 39.78], [2.37, 6.17, 39.75], [-1.5, 4.88, 37.92], [0.26, 3.59, 37.89], [2.09, 6.37, 37.84], [0.5, 7.37, 37.78], [1.62, 4.8, 36.96], [-4.76, 9.18, 36.91], [-2.75, 3.5, 36.85], [-0.62, 1.94, 36.83], [-0.55, 6.21, 34.99], [1.2, 4.92, 34.96], [-0.89, 2.14, 34.91], [-2.49, 3.15, 34.85], [2.56, 6.13, 34.03], [-3.82, 10.52, 33.98], [-1.81, 4.83, 33.92], [0.32, 3.27, 33.9], [0.38, 7.52, 32.08], [2.15, 6.26, 32.04], [0.05, 3.47, 31.97], [-1.53, 4.5, 31.91], [-0.45, 1.91, 31.07], [-6.83, 6.3, 31.08], [-0.84, 6.18, 30.94], [1.28, 4.61, 31.0], [-2.62, 3.26, 29.2], [-0.85, 1.96, 29.01], [1.11, 4.85, 29.12], [-0.52, 5.86, 28.85], [0.5, 3.33, 28.19], [-5.94, 7.68, 28.25], [-0.04, 7.72, 27.94], [2.39, 5.78, 28.05], [-4.22, 9.15, 46.58], [-2.61, 7.95, 46.71], [-4.75, 5.23, 46.22], [-6.23, 6.15, 46.58], [-1.21, 9.08, 45.75], [0.31, 7.94, 45.73], [-5.57, 7.85, 45.69], [-3.41, 6.34, 45.58], [-3.35, 10.54, 43.76], [-1.63, 9.23, 43.71], [-3.72, 6.51, 43.65], [-5.32, 7.5, 43.65], [-4.2, 4.9, 42.83], [-2.7, 3.74, 42.77], [-4.62, 9.17, 42.71], [-2.5, 7.61, 42.66], [-6.37, 6.33, 40.85], [-4.61, 5.03, 40.82], [-2.78, 7.81, 40.77], [-4.37, 8.82, 40.71], [-3.25, 6.24, 39.89], [-1.77, 5.07, 39.84], [-3.69, 10.5, 39.78], [-1.56, 8.94, 39.75], [-5.43, 7.66, 37.92], [-3.67, 6.37, 37.89], [-1.84, 9.15, 37.84], [-3.43, 10.15, 37.78], [-2.31, 7.57, 36.96], [-0.83, 6.4, 36.91], [-6.68, 6.28, 36.85], [-4.55, 4.72, 36.83], [-4.48, 8.99, 34.99], [-2.73, 7.7, 34.96], [-4.82, 4.92, 34.91], [-6.42, 5.92, 34.85], [-1.37, 8.91, 34.03], [0.11, 7.74, 33.98], [-5.74, 7.61, 33.92], [-3.61, 6.05, 33.9], [-3.54, 10.31, 32.07], [-1.78, 9.0, 32.03], [-3.89, 6.24, 32.02], [-5.49, 7.27, 31.93], [-4.33, 4.66, 31.18], [-2.86, 3.48, 31.09], [-4.78, 8.95, 31.0], [-2.69, 7.32, 31.01], [-6.53, 6.12, 29.18], [-4.75, 4.86, 29.21], [-2.95, 7.54, 29.11], [-4.51, 8.6, 28.98], [-3.36, 5.98, 28.14], [-1.94, 4.76, 28.28], [-3.61, 10.2, 28.02], [-1.69, 8.72, 28.48]], "relaxed_positions_A": [[-1.95, 9.39, 7.05], [-3.91, 4.95, 7.51], [-1.95, 8.39, 8.69], [-3.92, 8.41, 8.51], [-1.96, 6.78, 9.66], [-1.97, 9.64, 9.96], [-3.88, 8.59, 11.38], [-1.88, 5.71, 11.16], [-3.94, 5.51, 11.3], [-5.89, 4.17, 12.62], [-1.96, 6.95, 12.62], [-3.93, 5.56, 14.01], [-1.96, 8.34, 14.01], [-3.93, 8.34, 14.01], [-1.96, 6.95, 15.4], [-1.96, 9.73, 15.4], [-3.93, 8.34, 16.79], [-1.96, 5.56, 16.79], [-3.93, 5.56, 16.79], [-1.96, 9.73, 18.18], [-1.96, 6.95, 18.18], [-3.93, 5.56, 19.57], [-1.96, 8.34, 19.57], [-3.93, 8.34, 19.57], [-1.94, 6.96, 20.97], [-2.03, 9.73, 20.94], [-3.87, 8.57, 22.24], [-1.93, 5.76, 22.52], [-3.93, 5.6, 22.21], [-5.68, 4.07, 23.61], [-1.87, 6.95, 23.83], [-3.92, 5.75, 25.95], [-1.88, 8.66, 25.1], [-3.82, 8.29, 25.0], [-6.26, 4.5, 26.21], [1.98, 3.83, 7.05], [-3.91, 10.51, 7.51], [1.98, 2.84, 8.69], [0.01, 2.86, 8.51], [-5.89, 6.78, 9.66], [1.96, 4.08, 9.96], [0.04, 3.03, 11.38], [-5.81, 5.71, 11.16], [-3.94, 11.07, 11.3], [1.96, 4.17, 12.62], [-5.89, 6.95, 12.62], [0.0, 0.0, 14.01], [-5.89, 8.34, 14.01], [0.0, 2.78, 14.01], [-5.89, 6.95, 15.4], [1.96, 4.17, 15.4], [0.0, 2.78, 16.79], [-5.89, 5.56, 16.79], [0.0, 0.0, 16.79], [1.96, 4.17, 18.18], [-5.89, 6.95, 18.18], [0.0, 0.0, 19.57], [-5.89, 8.34, 19.57], [0.0, 2.78, 19.57], [-5.96, 6.89, 20.93], [1.97, 4.07, 21.01], [-0.01, 3.0, 22.27], [-5.76, 5.6, 22.27], [-3.98, 11.02, 22.5], [1.93, 4.13, 23.82], [-5.97, 6.81, 23.75], [-0.07, 0.29, 24.99], [-5.65, 8.18, 24.87], [-0.18, 2.69, 25.05], [-5.78, 7.33, 26.5], [-1.95, 3.83, 7.05], [0.02, 4.95, 7.51], [-1.95, 2.84, 8.69], [-3.92, 2.86, 8.51], [1.97, 6.78, 9.66], [-1.97, 4.08, 9.96], [-3.88, 3.03, 11.38], [2.05, 5.71, 11.16], [-0.01, 5.51, 11.3], [-1.96, 4.17, 12.62], [1.96, 6.95, 12.62], [0.0, 5.56, 14.01], [-1.96, 2.78, 14.01], [0.0, 8.34, 14.01], [-1.96, 1.39, 15.4], [-1.96, 4.17, 15.4], [0.0, 8.34, 16.79], [1.96, 5.56, 16.79], [0.0, 5.56, 16.79], [-1.96, 4.17, 18.18], [1.96, 6.95, 18.18], [0.0, 5.56, 19.57], [-1.96, 2.78, 19.57], [0.0, 8.34, 19.57], [1.94, 6.86, 20.97], [-1.99, 4.07, 20.96], [-3.83, 2.89, 22.23], [1.9, 5.66, 22.46], [-0.04, 5.42, 22.29], [-2.19, 4.15, 23.72], [1.76, 6.94, 23.81], [0.45, 4.76, 26.36], [-2.04, 2.99, 25.05], [-0.09, 8.2, 25.77], [-1.87, 4.13, 26.56], [-0.27, 6.38, 46.58], [1.34, 5.17, 46.7], [-0.8, 2.45, 46.21], [-2.28, 3.37, 46.58], [2.74, 6.3, 45.75], [-3.6, 10.72, 45.73], [-1.62, 5.08, 45.69], [0.54, 3.56, 45.58], [0.59, 7.77, 43.75], [2.32, 6.45, 43.71], [0.23, 3.73, 43.65], [-1.37, 4.72, 43.64], [-0.25, 2.13, 42.83], [-6.61, 6.52, 42.77], [-0.68, 6.39, 42.71], [1.45, 4.84, 42.66], [-2.42, 3.55, 40.85], [-0.66, 2.26, 40.82], [1.17, 5.04, 40.76], [-0.42, 6.04, 40.71], [0.69, 3.46, 39.89], [-5.68, 7.85, 39.83], [0.26, 7.73, 39.78], [2.39, 6.17, 39.75], [-1.48, 4.88, 37.92], [0.28, 3.59, 37.89], [2.11, 6.37, 37.84], [0.52, 7.37, 37.78], [1.64, 4.8, 36.96], [-4.74, 9.18, 36.91], [-2.73, 3.5, 36.85], [-0.6, 1.94, 36.82], [-0.54, 6.21, 34.99], [1.22, 4.92, 34.96], [-0.87, 2.14, 34.91], [-2.47, 3.15, 34.85], [2.58, 6.13, 34.03], [-3.8, 10.52, 33.98], [-1.79, 4.83, 33.92], [0.34, 3.27, 33.9], [0.39, 7.51, 32.07], [2.16, 6.25, 32.04], [0.06, 3.47, 31.97], [-1.51, 4.5, 31.9], [-0.44, 1.9, 31.07], [-6.82, 6.3, 31.07], [-0.82, 6.17, 30.92], [1.3, 4.6, 30.99], [-2.61, 3.24, 29.2], [-0.83, 1.96, 29.02], [1.13, 4.83, 29.11], [-0.5, 5.84, 28.82], [0.52, 3.32, 28.19], [-5.93, 7.67, 28.24], [-0.03, 7.72, 27.93], [2.42, 5.77, 28.05], [-4.2, 9.16, 46.58], [-2.59, 7.95, 46.7], [-4.73, 5.23, 46.21], [-6.21, 6.15, 46.58], [-1.19, 9.08, 45.75], [0.33, 7.94, 45.73], [-5.55, 7.85, 45.69], [-3.39, 6.34, 45.58], [-3.33, 10.55, 43.75], [-1.61, 9.23, 43.71], [-3.7, 6.51, 43.65], [-5.3, 7.5, 43.64], [-4.18, 4.9, 42.83], [-2.68, 3.74, 42.77], [-4.6, 9.17, 42.71], [-2.48, 7.62, 42.66], [-6.35, 6.33, 40.85], [-4.59, 5.03, 40.82], [-2.76, 7.81, 40.76], [-4.35, 8.82, 40.71], [-3.23, 6.24, 39.89], [-1.75, 5.07, 39.83], [-3.67, 10.5, 39.78], [-1.54, 8.95, 39.75], [-5.41, 7.66, 37.92], [-3.65, 6.37, 37.89], [-1.82, 9.15, 37.84], [-3.41, 10.15, 37.78], [-2.29, 7.58, 36.96], [-0.81, 6.41, 36.91], [-6.66, 6.28, 36.85], [-4.53, 4.72, 36.82], [-4.47, 8.99, 34.99], [-2.71, 7.7, 34.96], [-4.8, 4.92, 34.91], [-6.4, 5.93, 34.85], [-1.35, 8.91, 34.03], [0.13, 7.74, 33.98], [-5.72, 7.61, 33.92], [-3.59, 6.05, 33.9], [-3.52, 10.3, 32.06], [-1.77, 8.99, 32.03], [-3.88, 6.24, 32.01], [-5.47, 7.27, 31.92], [-4.32, 4.66, 31.18], [-2.85, 3.48, 31.09], [-4.76, 8.94, 30.99], [-2.66, 7.31, 31.01], [-6.51, 6.1, 29.18], [-4.74, 4.86, 29.21], [-2.94, 7.54, 29.11], [-4.49, 8.58, 28.97], [-3.34, 5.98, 28.13], [-1.94, 4.74, 28.28], [-3.58, 10.19, 28.01], [-1.67, 8.72, 28.47]], "largest_force_eV_per_A": 0.016}, "notes_on_the_results": {"warnings": ["PbTiO₃'s bare levels, and so the dipole, are those of its partly filled plane, and may be far from a real surface's. So may the line-up, where the crystals hardly bond.", "The joined cell has rearranged, moving an atom of O in PbTiO₃ by 2.4 Å, and another search could end elsewhere.", "Alone, the slab of PbTiO₃ has rearranged, moving an atom of Pb by 2.2 Å. Its bare levels are that slab's, and the work is measured against it."]}, "run_times": ["structure search with the learned potential PET-MAD and D3 (217 atoms): 617 s on 16 vCPUs (AMD EPYC).", "r²SCAN+rVV10 potentials and edges of a bulk crystal in our DFT code, 2 runs (5 to 8 atoms): 4 to 7 s each on 16 vCPUs (AMD EPYC).", "HSE06 band edges of a bulk crystal in our DFT code, 2 runs (5 to 8 atoms): 5 s each on 16 vCPUs (AMD EPYC).", "r²SCAN+rVV10 relaxation of a slab in our DFT code, 3 runs (105 to 217 atoms): 62 to 698 s each on 16 vCPUs (AMD EPYC).", "r²SCAN+rVV10 single point of a slab in our DFT code, 3 runs (105 to 217 atoms): 57 to 282 s each on 16 vCPUs (AMD EPYC, Intel Xeon)."]}